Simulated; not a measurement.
{"reaction": "MoCl5 + SiHCl → Mo(SiHCl2)Cl4", "what": "Insertion in the gas: SiHCl inserts into the Mo–Cl bond.", "about": "One reaction of two uncharged molecules in the gas. The first is a precursor for atomic layer or chemical vapour deposition, a fragment of one or the product of its earlier exchanges, and the other a co-reactant, etchant, by-product or radical that it may meet. Such reactions run where doses overlap, and are only analogues of those on a surface. The reaction was listed by rule, so the same pair may react faster in another way, and its molecules may never have been made. Each is taken as a monomer, though some, such as BH3 and many of Al's, dimerise. Formulas show which atoms are joined, and no multiple bonds.", "method": {"program": "PySCF 2.15.1, in Gaussian basis sets with density fitting. Elements beyond Kr have scalar-relativistic core potentials, and lighter ones no relativity.", "search": "The learned potential OrbMol-v2 searched each molecule's shapes, conformers and spins. It sought the path from random guesses with the bonds half made, and by drawing the free molecules together, and followed each saddle down on both sides. Isomers of one complex are taken to interconvert freely.", "structures": "The lowest few forms of each molecule and the lowest path's saddles were relaxed in ωB97X-D3(BJ), in def2-TZVP with def2-SVP on C and H. So were that path's intermediates, and the reactants' complex and the deepest one where the potential binds them by over 34 kJ/mol, in one whole spin. That functional also gave the harmonic vibrations (by finite differences), the dipoles, the Mayer bond orders and the Hirshfeld charges, whose free atoms are spherical, spin-restricted Hartree–Fock ones.", "energies": "Single points on those structures in def2-TZVPD, with no counterpoise correction. ωB97M-V is the main method, and each molecule has the spin that is lowest in it. Open shells are unrestricted, and so is a singlet saddle, pair's complex or molecule with a partly filled d shell, where ωB97X-D3(BJ) finds that lower. Those states were tested for stability only in that functional, from which the others start. The d⁰ molecules of Cr, Ru and Os were tested too, unless a doubt says otherwise, but are taken as open shells only where all four functionals prefer that by 8 kJ/mol or more, since exact exchange favours it. Other singlet molecules are restricted and untested. r²SCAN has no exact exchange, and usually puts barriers too low. Spin–orbit coupling is left out, but for the levels of free O, OH and halogen atoms, which are from separate first-order PBE0 runs in our DFT code.", "CCSD(T)": "On restricted Hartree–Fock orbitals with a frozen core, in def2-TZVPP, plus MP2's change on going to def2-QZVPP. It isn't extrapolated to a complete basis. Transition metals' outer s and p shells, and the d shells of Ga to Br and In to I, are correlated in these valence bases with no counterpoise correction, which overbinds their saddles and complexes (by up to 26 kJ/mol, or 39%, in a few tests in MP2).", "thermal_terms": "Ideal gases at 1 bar, of rigid rotors with unscaled harmonic vibrations, each in one conformer. The entropy of modes under about 100 cm⁻¹ is damped by Grimme's formula. All the methods share these terms.", "rates": "Transition-state theory from the free reactants over each saddle, with Eckart's tunnelling. That is in series with their meeting, as hard spheres 5 Å across, and with the products' parting, by detailed balance with such a meeting (or for a single product, with its falling apart at kT/h). They're forward rates, in the limit of high pressure, with any complex in a steady state. An error of 10 kJ/mol changes one eightfold at 300 °C. The shared entropies' error can be tenfold too, and isn't in the spread."}, "known_errors": ["Against measurements on small molecules, ωB97M-V missed three of our five marks. Its reaction enthalpies are off by 7 kJ/mol on average (8%) in 27 cases with no transition metal, which passed, and by 20 (24%) in 14 with one, which missed. Its 16 rates of abstraction are off threefold on average, which passed. Its 12 other rates are off twentyfold, and their changes between like cases by 106%, which missed. The worst are its only two of transition metals: Ti(NMe2)4 with NH3 is ten million times too slow, for no known reason, and Fe(CO)4 with H2, which changes spin, 20,000 times too fast. Its 20 activation energies are off by 7 kJ/mol (42%), which missed. In that order CCSD(T), which lacks that Ti case, is off by 6%, 16%, elevenfold, eightfold and 21%. Four more cases have no calculated rate. Nearly all the rates are of silanes and germanes, and none is of Mo, W, Ru, Rh or Ir, nor of an exchange between centres, a silylation, an addition to an oxo or a transfer of O.", "In 47 random cases with a rate, most of them small, a separate search from other random starts gave one over ten times higher in 1 (2%), by 300,000 times, and over ten times lower in 2.", "DFT refines only the potential's lowest saddle for a stage, unless that fails. "], "molecules": {"MoCl5": {"spin": "doublet", "reacting_bonds": ["Mo–Cl 2.28 Å, order 1.13"], "charges_e": ["Mo +0.65"], "dipole_D": 1.23, "symmetry_number": 2}, "SiHCl": {"spin": "singlet", "dipole_D": 1.05, "symmetry_number": 1}, "Mo(SiHCl2)Cl4": {"spin": "doublet", "reacting_bonds": ["Mo–Si 2.49 Å, order 0.87", "Si–Cl 2.03 Å, order 1.24"], "charges_e": ["Mo +0.51", "Si +0.23"], "dipole_D": 2.01, "symmetry_number": 1}}, "the_parted_bond_in_the_product": "Mo–Cl 4.00 Å, order 0.03", "reaction_enthalpy_at_298_K_kJ_mol": {"ωB97M-V": -254.6, "PW6B95-D3(BJ)": -255.5, "PBE0-D3(BJ)": -262.1, "r²SCAN-D4": -249.1, "CCSD(T)": -249.0, "range": "13.1 kJ/mol, 5% of their mean size", "signs": "agree"}, "of_which_zero_point_kJ_mol": 11.6, "reaction_entropy_at_298_K_J_mol_K": -171.6, "ωB97M-V_reaction_free_energy_at_1_bar_kJ_mol": {"100 °C": -190.0, "200 °C": -172.2, "300 °C": -154.6, "400 °C": -137.0}, "paths": [{"whole_spin": "doublet", "tries": 64, "path": "The lowest found. A lower one may exist.", "stages": [{"no_barrier": "On the potential the free reactants can fall together into the product with no barrier. ωB97X-D3(BJ) single points at 15 places on that approach, from +3 to -308 kJ/mol over those molecules in their lowest spins, show none over 4 kJ/mol, though one between two of them wouldn't show, and that functional and basis tend to bind more than ωB97M-V does."}], "lowest_complexes_found": [{"what": "the reactants' complex", "enthalpy_over_the_free_reactants_at_298_K_kJ_mol": {"ωB97M-V": -124.0, "PW6B95-D3(BJ)": -134.6, "PBE0-D3(BJ)": -138.3, "r²SCAN-D4": -133.5, "range": "14.3 kJ/mol, 11% of their mean size", "signs": "agree"}, "entropy_at_298_K_J_mol_K": -171.6, "parting": ["Mo–Cl 2.58 Å, order 0.50"], "forming": ["Mo–Si 3.16 Å, order 0.25", "Si–Cl 2.19 Å, order 0.83"], "other_bonds_between_the_two": ["Mo–H 1.77 Å, order 0.57"], "charge_on_the_first_reactants_atoms_e": -0.01, "spin_on_them": 1.04}]}], "rates": {"no_saddle": "The methods enter only by the reaction's free energy, so their agreement says nothing of the rate's error.", "°C": [100, 200, 300, 400], "log10_rate_constant_cm3_per_molecule_and_s": {"hard spheres": [-9.5, -9.5, -9.4, -9.4]}, "ωB97M-V_log10_chance_per_collision": [0.0, 0.0, 0.0, 0.0], "ωB97M-V_limited_at_300_°C_by": "the reactants' meeting, so this is only a ceiling, and the need to line up can make the real rate far lower"}, "doubts": ["A single product has to lose its energy in collisions, so at a reactor's low pressure the rate can be far lower, or the product may fall apart in another way."], "notes_on_the_results": {"doubts": ["In the product an atom bridges the metal and a Si (Si–Cl 2.07 Å, order 1.03), which its formula doesn't show."]}, "run_times": ["search over shapes, conformers and spins, with the learned potential OrbMol-v2, 3 runs (3 to 9 atoms): 14 to 34 s each on 4 vCPUs (AMD EPYC, Intel Xeon).", "ωB97X-D3(BJ) relaxations and vibrations, and single points in four functionals, in PySCF, 2 runs (6 to 9 atoms): 1,569 to 1,621 s each on 16 vCPUs (AMD EPYC, Intel Xeon).", "ωB97X-D3(BJ) relaxations and vibrations, and single points in four functionals, in PySCF (3 atoms): 33 s on 4 vCPUs (AMD EPYC).", "search for a reaction's path, with the learned potential OrbMol-v2 (9 atoms): 128 s on 16 vCPUs (AMD EPYC).", "ωB97X-D3(BJ) single points along a path, in PySCF (9 atoms): 1,500 s on 16 vCPUs (AMD EPYC).", "ωB97X-D3(BJ) relaxation of a complex, its vibrations, and single points in four functionals, in PySCF (9 atoms): 1,363 s on 16 vCPUs (AMD EPYC).", "CCSD(T) in a triple-zeta basis, and MP2 in that and a quadruple-zeta one, in PySCF (6 atoms): 2,445 s on 16 vCPUs (AMD EPYC).", "CCSD(T) in a triple-zeta basis, and MP2 in that and a quadruple-zeta one, in PySCF (3 atoms): 40 s on 4 vCPUs (AMD EPYC).", "CCSD(T) in a triple-zeta basis, and MP2 in that and a quadruple-zeta one, in PySCF (9 atoms): 12,967 s on 32 vCPUs (AMD EPYC)."]}